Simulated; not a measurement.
{"formula": "Y2Ni4Al5", "space_group": "Fmmm", "property": "plasma frequency and Fermi velocity", "method": {"name": "r²SCAN", "program": "The DFT code and BoltzTraP2 26.3.1", "known_error": "In our tests on 28 metals, its plasma frequencies missed the measured ones by 13% in the median and were mostly too high, most of all in the magnets Fe and FeSn, at 1.7 and 2.6 times the measured."}, "notes": ["BoltzTraP2 interpolated the bands from 523 irreducible k-points. The sums over the Fermi surface are at 300 K, without spin–orbit coupling. The plasma frequency is Drude's, unscreened. All electrons are taken to have one mean free path λ, which isn't calculated. Correlations that make electrons heavier are left out."], "values": {"plasma_frequency_eV": 3.29, "rms_fermi_velocity_1e5_m_per_s": 4.15, "resistivity_times_mean_free_path_1e-16_ohm_m2": 20.1, "lowest_plasma_frequency_eV": 2.89, "highest_plasma_frequency_eV": 3.57, "resistivity_times_mean_free_path_along_best_axis_1e-16_ohm_m2": 17.5, "resistivity_times_mean_free_path_along_worst_axis_1e-16_ohm_m2": 23.7}, "structure": {"cell": {"a": 5.238, "b": 9.01, "c": 15.148}, "sites": [["Y", "8i", 0, 0, 0.3675], ["Ni", "16m", 0, 0.1573, 0.1297], ["Al", "4a", 0, 0, 0], ["Al", "8e", 0.25, 0.25, 0], ["Al", "8f", 0.25, 0.25, 0.25]], "relaxed_in": "r²SCAN", "starting_structure": "a guess, made by putting other elements into a known structure and scaling its cell"}, "ground_state": {"method": "r²SCAN", "program": "dft", "energy_above_hull_meV_per_atom": 84, "magnetic_order": "none"}, "notes_on_the_results": {"notes": ["The plasma frequency is 3.57 eV along c, 3.36 along a and 2.89 along b, with a root mean square of 3.29. On their own k-mesh, these sums have 0.39 states per eV and atom at the Fermi level.", "The resistivity times λ is 17.5 × 10⁻¹⁶ Ω m² along c, 20.0 along a and 23.7 along b, with a harmonic mean of 20.1."]}, "run_times": {"this_property": ["r²SCAN single point with band energies, 5 runs (11 atoms, 288 k-points): from 7 s (bands at 80 k-points) to 17 s (bands at 320 k-points) on 16 vCPUs (AMD EPYC), summing to 61 s.", "BoltzTraP2, band interpolation and Boltzmann transport, 3 runs (11 atoms, 6 bands): from 5 s (80 irreducible k-points) to 7 s (523 irreducible k-points) on 4 vCPUs (AMD EPYC), summing to 17 s.", "Together these used 17 vCPU-minutes."]}}